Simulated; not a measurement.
{"material": "amorphous Si₅₀Ta₂₈Al₂₂ oxide", "family": "silicate, aluminate and oxynitride glasses", "design": {"Al": 22, "Mg": 0, "Sr": 0, "La": 0, "Y": 0, "Sc": 0, "Ta": 28, "Ti": 0, "nitrogen": 0}, "nominal_atomic_percent": {"Si": 16.5, "Ta": 9.24, "Al": 7.26, "O": 67.0}, "method": "One small cell of this glass, which a learned potential quenched from the melt. r²SCAN in the DFT code relaxed the atoms without spin, in a cell whose volume the potential had set, and HSE06 was run on the result. A gap lies between a cell's highest filled and lowest empty levels at Γ, so tail and defect states count. The formation energy is from the elements' crystals and O₂ and N₂ molecules, with no correction. The quench is many orders of magnitude faster than any real melt's, and the glass has no hydrogen or pores, so a deposited film may be denser or lighter. This composition may crystallise or unmix when it is really melted.", "check_against_measurements": "None of these values has been checked against measurements.", "atoms_in_the_cell": {"Al": 5, "O": 53, "Si": 14, "Ta": 7}, "shows_crystalline_order": false, "formation_energy_ev_per_atom": -2.938, "r2scan_gap_ev": 3.716, "hse06_gap_ev": 4.864, "relaxation": {"converged": true, "steps": 11, "energy_change_ev": -0.307, "largest_force_left_ev_per_angstrom": 0.049}, "structure_from_the_learned_potential": {"cubic_cell_side_angstrom": 10.724, "positions_angstrom": {"Al": [[6.861, 5.727, 4.908], [7.529, 9.804, 7.176], [8.691, 7.176, 3.364], [2.913, 6.046, 3.716], [1.59, 9.555, 1.472]], "O": [[3.036, 9.04, 0.675], [0.994, 6.086, 7.152], [3.47, 4.938, 4.92], [3.779, 10.409, 9.141], [0.546, 1.128, 5.684], [3.571, 6.301, 8.189], [2.405, 3.093, 0.829], [2.326, 8.311, 9.024], [4.981, 0.143, 5.11], [6.87, 6.932, 3.612], [0.262, 4.201, 5.233], [7.244, 0.857, 3.884], [3.937, 2.495, 5.357], [8.835, 5.44, 10.414], [10.593, 7.107, 9.373], [9.196, 5.986, 7.348], [2.308, 5.359, 2.232], [9.323, 6.067, 2.215], [6.022, 10.105, 0.693], [0.132, 4.301, 1.043], [6.042, 6.635, 6.191], [0.528, 10.311, 7.874], [1.495, 6.753, 4.602], [8.544, 8.677, 2.415], [9.45, 10.436, 9.85], [7.735, 8.297, 10.46], [6.035, 4.219, 4.681], [6.267, 10.093, 8.318], [8.832, 8.676, 7.982], [4.979, 8.211, 9.802], [5.828, 9.326, 3.304], [9.706, 2.252, 3.615], [7.169, 9.476, 5.544], [6.812, 6.195, 8.864], [1.996, 5.375, 10.278], [4.198, 7.188, 3.472], [5.45, 1.419, 9.986], [3.99, 1.122, 1.579], [10.034, 7.698, 4.569], [0.108, 8.891, 0.803], [8.771, 0.313, 7.328], [8.898, 0.511, 1.54], [5.812, 7.544, 1.389], [6.414, 1.884, 1.585], [5.007, 4.22, 7.047], [4.914, 1.414, 7.461], [1.137, 9.198, 5.667], [1.388, 8.997, 3.098], [1.456, 0.556, 1.313], [2.0, 2.194, 3.236], [8.626, 5.706, 4.845], [2.784, 0.342, 6.507], [8.435, 3.602, 1.664]], "Si": [[9.335, 4.879, 1.161], [9.688, 10.151, 8.3], [6.359, 10.323, 4.458], [5.585, 7.773, 2.979], [5.155, 0.447, 8.72], [1.729, 4.577, 0.968], [5.406, 0.919, 0.805], [3.513, 8.999, 9.882], [4.62, 3.968, 5.441], [2.467, 1.721, 1.695], [4.152, 1.087, 6.085], [6.139, 8.544, 0.184], [0.885, 8.265, 4.388], [1.264, 10.586, 6.456]], "Ta": [[1.663, 6.572, 8.843], [8.091, 1.873, 2.468], [5.322, 5.936, 7.739], [10.356, 5.948, 5.747], [8.736, 6.761, 9.01], [9.113, 9.452, 0.807], [0.573, 2.501, 4.436]]}}, "structure_relaxed_by_dft": {"cubic_cell_side_angstrom": 10.724, "positions_angstrom": {"Al": [[6.889, 5.599, 4.872], [7.535, 9.846, 7.205], [8.674, 7.363, 3.254], [2.921, 5.978, 3.703], [1.509, 9.545, 1.486]], "O": [[2.949, 8.991, 0.711], [0.986, 6.089, 7.116], [3.436, 4.873, 4.927], [3.777, 10.461, 9.305], [0.631, 1.044, 5.598], [3.616, 6.261, 8.135], [2.335, 3.08, 0.732], [2.374, 8.315, 8.993], [5.175, 0.213, 5.246], [6.956, 6.917, 3.67], [0.361, 4.145, 5.27], [7.352, 0.78, 3.864], [3.876, 2.43, 5.352], [8.839, 5.544, 10.43], [10.649, 7.121, 9.316], [9.236, 6.0, 7.368], [2.343, 5.322, 2.193], [9.301, 6.149, 2.235], [5.996, 10.151, 0.744], [0.111, 4.385, 1.052], [5.991, 6.522, 6.118], [0.544, 10.325, 7.843], [1.438, 6.674, 4.527], [8.524, 8.877, 2.428], [9.477, 10.522, 9.813], [7.737, 8.406, 10.502], [5.981, 4.14, 4.579], [6.238, 10.169, 8.299], [8.825, 8.72, 8.035], [4.97, 8.242, 9.889], [5.79, 9.295, 3.413], [9.746, 2.271, 3.616], [7.262, 9.416, 5.572], [6.844, 6.277, 8.775], [1.97, 5.39, 10.232], [4.249, 7.091, 3.5], [5.502, 1.479, 10.009], [3.95, 1.147, 1.527], [9.952, 7.592, 4.585], [0.004, 8.926, 0.793], [8.777, 0.354, 7.291], [8.917, 0.703, 1.472], [5.881, 7.576, 1.458], [6.393, 1.908, 1.651], [5.092, 4.137, 6.995], [4.747, 1.459, 7.554], [1.058, 9.079, 5.685], [1.269, 8.963, 3.103], [1.418, 0.55, 1.341], [1.976, 2.275, 3.166], [8.638, 5.389, 5.002], [2.84, 0.139, 6.423], [8.427, 3.687, 1.712]], "Si": [[9.322, 4.958, 1.179], [9.699, 10.219, 8.27], [6.452, 10.29, 4.503], [5.617, 7.736, 3.043], [5.122, 0.493, 8.776], [1.713, 4.582, 0.927], [5.394, 0.969, 0.815], [3.502, 9.005, 9.943], [4.595, 3.896, 5.398], [2.43, 1.738, 1.63], [4.153, 1.044, 6.126], [6.137, 8.589, 0.245], [0.816, 8.175, 4.373], [1.283, 10.492, 6.415]], "Ta": [[1.71, 6.576, 8.788], [8.069, 1.945, 2.494], [5.357, 5.849, 7.689], [10.332, 5.849, 5.727], [8.774, 6.816, 8.991], [9.067, 9.62, 0.77], [0.61, 2.475, 4.419]]}}, "run_times": ["a learned potential's quench at 7 K/ps in LAMMPS, 4 melts to a run, 4 runs (400 atoms): 2,677 to 4,066 s each on 4 vCPUs (AMD EPYC, Intel Xeon).", "a learned potential's quench of 6 small cells in LAMMPS (82 atoms): 230 s on 4 vCPUs (AMD EPYC).", "r²SCAN relaxation, 6 runs (79 to 82 atoms): 29 to 65 s each on 16 vCPUs (AMD EPYC, Intel Xeon).", "r²SCAN single point, 6 runs (79 to 82 atoms): 7 to 15 s each on 16 vCPUs (AMD EPYC).", "HSE06 single point, 6 runs (79 to 82 atoms): 14 to 36 s each on 16 vCPUs (AMD EPYC, Intel Xeon)."]}